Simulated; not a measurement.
{"formula": "La4Mg7Sn6", "space_group": "C2/m", "property": "magnetic ground state among collinear orders", "method": {"name": "r²SCAN", "program": "dft", "known_error": "On metals with no moment on V to Ni or in an f shell in our tests, it told rightly whether a magnet has a net moment or is an antiferromagnet in 4 of 7, gave moments to 7 of 18 that have no magnetic order, and made weak magnets' moments several times too large. Its competing phases and elements may have used any of our builds. Put on one zero, their energies agreed within 0.13 meV per atom in nine of ten, but about one magnetic run in fifty ended in another state."}, "notes": ["The moments are spins alone, and a site's is that within a sphere whose radius is about 0.4 of its atom's shortest bond.", "A label such as La2 counts that element's sites, in the structure's order.", "The values with spin–orbit coupling rest on a further run, with no atom moved and the spins started along c. All the others leave it out.", "The polarisation is averaged over about 0.1 eV."], "caution": "Some of these results are doubtful; see the notes after them.", "values": {"magnetic_order": "ferromagnetic", "kind_of_order_is_decided_in_this_method": false, "net_moment_μB_per_formula_unit": 0.63, "magnetisation_T": 0.016, "site_moments_μB": {"La2": 0.09}, "spin_polarisation_at_fermi_level_percent": 14, "with_spin_orbit": {"net_spin_moment_μB_per_formula_unit": 0.48}, "without_it_on_the_same_k_points": {"net_spin_moment_μB_per_formula_unit": 0.49}, "list_of_orders": [{"order": "parallel spins", "energy_meV_per_magnetic_atom": -2.8}, {"order": "no moments", "energy_meV_per_magnetic_atom": 0}]}, "structure": {"cell": {"a": 17.7, "b": 4.745, "c": 13.227, "beta": 122.32}, "sites": [["La", "4i", 0.1262, 0, 0.3382], ["La", "4i", 0.234, 0, 0.1152], ["Mg", "2a", 0, 0, 0], ["Mg", "4i", 0.1897, 0, 0.6578], ["Mg", "4i", 0.4356, 0, 0.1015], ["Mg", "4i", 0.4596, 0, 0.3608], ["Sn", "4i", 0.1071, 0, 0.8099], ["Sn", "4i", 0.3502, 0, 0.4719], ["Sn", "4i", 0.3816, 0, 0.8484]], "relaxed_in": "r²SCAN", "starting_structure": "a guess, made by putting other elements into another crystal's structure, and relaxing or resizing it with learned potentials"}, "ground_state": {"method": "r²SCAN", "program": "dft", "energy_above_hull_meV_per_atom": 0}, "notes_on_the_results": {"notes": ["By their coarse meshes of k-points, the list's energies can be several meV off.", "The magnetic order is undecided, since the lowest states are too close to rank with confidence. One of them has no moments, and the values are for another. DFT often gives a metal weak moments that the real one lacks, so this one's may not be real.", "This is the lowest state found from seven collinear starts. The list's distances and energies, per magnetic atom, are from rougher runs with fewer k-points, on the structure relaxed from parallel spins. With the full k-points, and relaxed only where that promised a gain, the best other state lies 1.9 meV per magnetic atom higher. Most of the moment lies outside the spheres of the atoms that count as magnetic, so these energies aren't couplings between those atoms' spins. The atoms that count as magnetic here are half of the La."]}}